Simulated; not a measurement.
{"material": "P2₁2₁2 Pd₇Se₄(110) on R-3m KNdTe₂(10-14)", "family": "metals on semiconductors and insulators", "design": {"substrate": "KNdTe2", "film": "Pd7Se4", "fit": 1}, "method": "One abrupt interface between two stoichiometric slabs in vacuum, at 0 K, with the film strained to the substrate. Indices are on the axes of each space group's standard setting. Each crystal was relaxed beforehand in r²SCAN+rVV10 in VASP. The learned potential PET-MAD ranked its faces and endings, and with D3 chose the arrangement, and but for magnetic metals and some other magnets set the film's thinning and inner displacements and each slab's far face, which DFT holds as they are. r²SCAN+rVV10 in our DFT code (PAW, 480 eV, dipole correction) relaxed up to 6 Å on each side of the interface, and the same atoms of each slab alone, for up to three pairs of endings. The values are those of the pair with the highest work of separation less the cost of its two cuts, which is the potential's less what the bare slabs gain in DFT. Band edges are those of the unstrained bulk crystals in HSE06, plus any spin–orbit shift from r²SCAN in VASP, lined up by the atoms' potentials in each slab's middle, and followed to the interface along any field there.", "check_against_measurements": {"summary": "The barriers were compared with published measurements on 249 pairs, whatever face was measured and with a pair's two barriers related by its measured gap, and were 0.45 eV off for electrons and 0.53 for holes (root mean square), with the largest misses on wide gaps. Their differences between two substrates under one metal beat predicting none, though for electrons only narrowly without the gaps of over 5 eV, but those between two metals on one substrate didn't: they were 0.44 eV off against 0.38, though 70% of those measured at 0.2 eV or more had the right sign. The works were compared with those of 62 pairs, mostly from liquid drops on ceramics or glass and then raised by 28% (the median by which the solid metals' calculated surface energies exceed their liquids' measured surface tensions), and were 0.76 J/m² too high on average, most of all on nitrides, SiC and diamond, and their differences were worse than predicting none (1.04 against 0.54 J/m²). The dipole is unchecked. Where two metals' barriers were calculated to differ by 0.65 eV or more, the measured difference was typically a third of that, so a ranking of metals is the calculation's, and may not hold in real contacts. The 25 electron barriers that were calculated at 0.6 eV or less, with 1.5 eV or more for holes, were 0.5 eV too low on average. About a fifth of the library was added after this comparison: most of its magnets, ordered alloys and semimetals, every crystal of over 24 atoms, and those with Pr, Nd or a noble gas. Eleven electron barriers with those metals, seven of them Cr's, were then 0.77 eV off, or 0.43 without Cr on BN, which was 2.2 eV too low. Three more were stopped unfinished.", "properties": {"electron barrier": {"bar": "missed, with an error in a change of substrate of 0.63 eV, against a bar of 0.40 and 1.31 for predicting no change", "least_change_taken_as_resolved": "0.65 eV"}, "hole barrier": {"bar": "missed, with an error in a change of substrate of 0.80 eV, against a bar of 0.40 and 1.71 for predicting no change", "least_change_taken_as_resolved": "0.8 eV"}}, "failed": {"a barrier's change between two metals on one substrate": "an error of 0.44 eV, against a bar of 0.40 and 0.38 for predicting no change", "work of separation": "an error in a change of 1.04 J/m², against a bar of 0.45 and 0.54 for predicting no change"}}, "known_limit": "Against measurements of liquid metals on crystals with a gap, this method's works of separation did worse than predicting no change. They are those of ideal, clean faces, and can be many times the measured ones, above all on diamond, SiC and nitrides.", "warnings": ["The 4f electrons of Nd are held in the core, as for a trivalent atom, by pslibrary's PAW files with an added f projector that was set by agreement with VASP.", "In real KNdTe₂, 4f levels can lie inside this gap, which may then be narrower, and neither code has them.", "Nothing tests how far the two crystals would react in time, or whether this interface could be grown. Other faces, endings or oxygen contents can give very different values."], "caution": "Some of these results are doubtful; see the notes after them.", "substrate": {"formula": "KNdTe2", "space_group": "R-3m", "lattice_lengths_A": [4.596, 4.596, 24.346], "face": "(10-14)", "cells_in_the_ending": 1, "outer_planes_before_relaxing": "KNdTe₂, KNdTe₂ at 3.5 Å", "on_the_relaxed_bare_face": "each element's outermost atom lies at a depth of 0.0 Å for Te, 0.1 Å for K and 0.5 Å for Nd", "hse06_gap_eV": 1.59, "r2scan_rvv10_gap_without_spin_orbit_coupling_eV": 1.52, "spin_orbit_coupling_included": true, "bare_ionisation_energy_eV": 4.68, "bare_electron_affinity_eV": 3.09}, "film": {"formula": "Pd7Se4", "space_group": "P2_12_12", "lattice_lengths_A": [6.988, 10.298, 5.315], "face": "(110)", "cells_in_the_ending": 1, "outer_planes_before_relaxing": "Pd, Pd at 0.4 Å, PdSe at 0.9 Å, Pd₂Se₂ at 1.5 Å (the cut goes through a plane of Pd₂, and leaves it partly filled, with Pd)", "on_the_relaxed_bare_face": "each element's outermost atom lies at a depth of 0.0 Å for Se and 0.2 Å for Pd", "note": "The lattice lengths are the unstrained crystal's, and the bare levels the strained film's.", "bare_work_function_eV": 5.2}, "fit": "2 cells of Pd₇Se₄(110) on 3 of KNdTe₂(10-14), with [001] along [3-2-1-1], in 133.7 Å² and 172 atoms; the film is strained by +2.8% and −1.7% in the plane and −0.8% along its normal", "values": {"electron_barrier_eV": 0.88, "hole_barrier_eV": 0.71, "work_of_separation_J_per_m2": 0.89, "shortest_distance_across_A": 2.7, "interface_dipole_eV": 1.24}, "standard_errors": {}, "definitions": {"electron_barrier_eV": "The substrate's conduction edge less the Fermi level.", "hole_barrier_eV": "The Fermi level less the substrate's valence edge.", "work_of_separation_J_per_m2": "The energy to part the interface into two relaxed slabs, with the film still strained.", "shortest_distance_across_A": "The shortest distance between an atom of the substrate and one of the film.", "interface_dipole_eV": "How far joining raises the film's levels against the substrate's, from where a common vacuum level puts them."}, "search": ["the learned potential PET-MAD, with D3's dispersion, relaxed 48 placings of 3 pairs of endings, and has a work of separation of 0.95 J/m² for this one", "KNdTe₂ ends, before relaxing and in one cell of its face, in KNdTe₂, KNdTe₂ at 3.5 Å", "Pd₇Se₄ ends, before relaxing and in one cell of its face, in Pd, Pd at 0.4 Å, PdSe at 0.9 Å, Pd₂Se₂ at 1.5 Å (the cut goes through a plane of Pd₂, and leaves it partly filled, with Pd)", "Pd₇Se₄ is chiral, and the search may have laid it in either hand", "the potential has no spin, and was given La in place of Nd"], "other_endings": ["in the same DFT with Pd₇Se₄ ending in Pd, Pd at 0.5 Å, Pd₂Se₃ at 1.3 Å, Se at 1.6 Å (the cut goes through a plane of Pd₂, and leaves it partly filled, with Pd), which ranks 0.04 J/m² behind: electron barrier 1.02 eV, hole barrier 0.57 eV, dipole +0.92 eV and work of separation 0.94 J/m², with a bare work function of 5.03 eV for Pd₇Se₄ and Pd–Te nearest across (its joined cell's furthest atom, of Pd, moved 0.82 Å; less sure, for a rearranged bare slab)", "in the same DFT with Pd₇Se₄ ending in Pd₂, Pd at 0.6 Å, Pd₂Se₃ at 1.3 Å, Se at 1.7 Å, which ranks 0.10 J/m² behind: electron barrier 0.99 eV, hole barrier 0.60 eV, dipole +0.99 eV and work of separation 0.91 J/m², with a bare work function of 5.06 eV for Pd₇Se₄ and Pd–Te nearest across (its joined cell's furthest atom, of Pd, moved 2.78 Å; less sure, for a rearranged joined cell and a rearranged bare slab)"], "bonding": "shortest distance across 2.70 Å (Pd–Te, the film's atom first); contacts within 1.17 times their covalent radii and 0.7 Å of both atoms' shortest: Pd–Te 7.5 per nm² at 2.70–3.01 Å, Se–Nd 2.2 per nm² at 2.84–3.37 Å, Pd–Nd 5.2 per nm² at 2.93–3.83 Å, Pd–K 3.7 per nm² at 3.06–3.67 Å, Se–K 2.2 per nm² at 3.29–3.52 Å", "structure": {"cell_A": [[4.596, 9.696, 0.0], [-9.191, 9.696, 0.0], [0.0, 0.0, 46.08]], "symbols": "Te K Nd Te Te K Nd Te Te K Nd Te Te K Nd Te Te K Nd Te Te K Nd Te Te K Nd Te Te K Nd Te Te K Nd Te Te K Nd Te Te K Nd Te Te K Nd Te Te K Nd Te Te K Nd Te Te K Nd Te Te K Nd Te Te K Nd Te Te K Nd Te Te K Nd Te Te K Nd Te Te K Nd Te Pd Pd Se Pd Pd Se Se Se Pd Pd Pd Pd Pd Se Pd Se Se Pd Se Pd Pd Pd Pd Pd Se Pd Pd Se Se Se Pd Pd Pd Pd Pd Se Pd Se Se Pd Se Pd Pd Pd Pd Pd Se Pd Pd Se Se Se Pd Pd Pd Pd Pd Se Pd Se Se Pd Se Pd Pd Pd Pd Pd Se Pd Pd Se Se Se Pd Pd Pd Pd Pd Se Pd Se Se Pd Se Pd Pd Pd", "substrate_atoms": 84, "positions_from_the_learned_potential_A": [[-6.89, 8.79, 6.67], [-4.59, 6.15, 6.83], [0.0, 10.88, 7.08], [-2.3, 13.16, 6.99], [-0.0, 11.02, 10.21], [-6.89, 8.4, 10.22], [-2.3, 13.28, 10.23], [-4.6, 15.5, 10.36], [-2.3, 13.32, 13.48], [-0.0, 10.68, 13.62], [-4.6, 5.83, 13.62], [-6.89, 8.04, 13.77], [-4.6, 5.8, 16.82], [-2.3, 12.86, 16.96], [-6.89, 8.01, 16.96], [-4.6, 10.22, 17.1], [-6.89, 7.98, 20.15], [-4.6, 5.34, 20.29], [-0.0, 10.19, 20.29], [-2.3, 12.4, 20.43], [-0.01, 10.21, 23.5], [-6.87, 7.62, 23.71], [-2.29, 12.44, 23.73], [-4.57, 14.71, 23.72], [-2.35, 12.4, 27.06], [-4.67, 9.83, 27.22], [-4.6, 14.78, 26.96], [-6.91, 7.32, 27.3], [2.3, 8.79, 6.67], [-4.59, 15.85, 6.83], [-4.59, 10.88, 7.08], [-6.89, 13.16, 6.99], [-4.6, 11.02, 10.21], [2.3, 8.4, 10.22], [-6.89, 13.28, 10.23], [-0.0, 5.81, 10.36], [-6.89, 13.32, 13.48], [-4.6, 10.68, 13.62], [-4.6, 15.53, 13.62], [2.3, 8.04, 13.77], [-4.6, 15.5, 16.82], [-6.89, 12.86, 16.96], [2.3, 8.01, 16.96], [0.0, 0.52, 17.1], [2.3, 7.98, 20.15], [-4.6, 15.04, 20.29], [-4.6, 10.19, 20.29], [-6.89, 12.4, 20.43], [-4.58, 10.2, 23.57], [2.27, 7.58, 23.54], [-6.87, 12.46, 23.66], [-0.02, 4.97, 23.78], [-6.76, 12.49, 26.89], [0.02, 0.17, 26.83], [0.09, 4.84, 27.03], [2.16, 7.23, 26.88], [-2.29, 8.79, 6.67], [0.01, 6.15, 6.83], [0.0, 1.19, 7.08], [-2.3, 3.46, 6.99], [-0.0, 1.32, 10.21], [-2.3, 8.4, 10.22], [-2.3, 3.59, 10.23], [-4.6, 5.81, 10.36], [-2.3, 3.62, 13.48], [-0.0, 0.98, 13.62], [-0.0, 5.83, 13.62], [-2.3, 8.04, 13.77], [-0.0, 5.8, 16.82], [-2.3, 3.16, 16.96], [-2.3, 8.01, 16.96], [0.0, 10.22, 17.1], [-2.3, 7.98, 20.15], [-0.0, 5.34, 20.29], [-0.0, 0.49, 20.29], [-2.3, 2.7, 20.43], [-0.0, 0.53, 23.49], [-2.3, 7.57, 23.73], [-2.31, 2.77, 23.64], [-4.62, 5.0, 23.94], [-2.32, 2.72, 26.84], [0.1, 9.97, 26.85], [-0.17, 14.66, 27.27], [-2.21, 7.06, 27.45], [0.02, 7.7, 39.41], [-1.23, 9.94, 38.36], [-3.56, 18.27, 39.1], [3.41, 9.49, 38.64], [-1.54, 13.76, 38.5], [2.32, 7.22, 38.71], [-5.35, 6.62, 38.78], [1.11, 10.43, 38.94], [-3.06, 16.19, 37.91], [-5.59, 15.18, 37.45], [-1.73, 7.41, 37.32], [1.1, 8.63, 37.01], [-4.39, 6.99, 36.4], [-2.81, 14.18, 36.41], [-7.17, 8.2, 35.83], [-1.34, 9.49, 35.88], [-4.81, 16.89, 35.88], [3.64, 9.49, 35.82], [0.73, 6.88, 35.26], [0.76, 10.65, 35.19], [-1.65, 15.49, 34.71], [-0.47, 13.03, 34.37], [-5.63, 15.19, 34.33], [2.38, 7.99, 33.81], [-4.57, 6.95, 33.3], [-6.89, 8.02, 32.95], [-0.36, 7.3, 33.08], [-3.47, 15.25, 33.06], [0.69, 9.71, 32.94], [-4.81, 18.77, 32.91], [-1.72, 9.83, 32.02], [-2.08, 13.68, 31.72], [2.01, 6.25, 31.58], [-4.5, 16.82, 31.46], [0.71, 10.16, 30.43], [-1.37, 7.62, 30.87], [-3.55, 6.78, 30.15], [2.15, 8.26, 30.23], [-1.14, 15.28, 30.09], [-6.58, 7.85, 30.03], [-4.79, 15.1, 29.8], [4.31, 9.24, 29.85], [-1.89, 9.18, 29.04], [0.34, 7.42, 28.87], [-2.28, 2.85, 39.41], [-3.53, 5.09, 38.36], [-5.86, 13.42, 39.1], [1.11, 4.64, 38.64], [-3.84, 8.91, 38.5], [0.02, 2.37, 38.71], [-3.05, 11.46, 38.78], [-1.19, 5.58, 38.94], [-5.36, 11.34, 37.91], [-7.89, 10.33, 37.45], [0.56, 12.26, 37.32], [-1.2, 3.78, 37.01], [-2.09, 11.84, 36.4], [-5.1, 9.33, 36.41], [-4.87, 13.05, 35.83], [-3.64, 4.64, 35.88], [-7.1, 12.04, 35.88], [1.35, 4.64, 35.82], [-1.57, 2.04, 35.26], [-1.53, 5.8, 35.19], [-3.94, 10.64, 34.71], [-2.77, 8.19, 34.37], [-7.93, 10.34, 34.33], [0.12, 3.15, 33.86], [-2.3, 11.84, 33.31], [-4.64, 12.86, 32.99], [1.86, 12.08, 32.89], [-5.79, 10.44, 32.99], [-1.62, 4.73, 32.93], [-7.04, 13.87, 32.82], [-4.05, 4.88, 32.09], [-4.44, 8.8, 31.71], [-0.33, 1.47, 31.74], [-6.86, 11.91, 31.27], [-0.48, 5.38, 30.78], [0.85, 12.64, 30.52], [-1.41, 11.86, 29.78], [0.18, 3.2, 30.04], [-3.56, 10.53, 30.22], [-4.25, 12.81, 30.21], [-7.23, 10.11, 29.64], [-6.97, 14.1, 29.4], [-2.43, 4.61, 28.93], [2.83, 11.51, 29.36]], "relaxed_positions_A": [[-6.89, 8.79, 6.67], [-4.59, 6.15, 6.83], [0.0, 10.88, 7.08], [-2.3, 13.16, 6.99], [-0.0, 11.02, 10.21], [-6.89, 8.4, 10.22], [-2.3, 13.28, 10.23], [-4.6, 15.5, 10.36], [-2.3, 13.32, 13.48], [0.0, 10.68, 13.62], [-4.6, 5.83, 13.62], [-6.89, 8.04, 13.77], [-4.6, 5.8, 16.82], [-2.3, 12.86, 16.96], [-6.89, 8.01, 16.96], [-4.6, 10.22, 17.1], [-6.89, 7.98, 20.15], [-4.6, 5.34, 20.29], [0.0, 10.19, 20.29], [-2.3, 12.4, 20.43], [-0.02, 10.23, 23.44], [-6.87, 7.61, 23.68], [-2.3, 12.45, 23.66], [-4.57, 14.68, 23.74], [-2.37, 12.35, 26.94], [-4.71, 9.78, 27.19], [-4.65, 14.68, 26.96], [-6.93, 7.23, 27.22], [2.3, 8.79, 6.67], [-4.59, 15.85, 6.83], [-4.59, 10.88, 7.08], [-6.89, 13.16, 6.99], [-4.6, 11.02, 10.21], [2.3, 8.4, 10.22], [-6.89, 13.28, 10.23], [-0.0, 5.81, 10.36], [-6.89, 13.32, 13.48], [-4.6, 10.68, 13.62], [-4.6, 15.53, 13.62], [2.3, 8.04, 13.77], [-4.6, 15.5, 16.82], [-6.89, 12.86, 16.96], [2.3, 8.01, 16.96], [0.0, 0.52, 17.1], [2.3, 7.98, 20.15], [-4.6, 15.04, 20.29], [-4.6, 10.19, 20.29], [-6.89, 12.4, 20.43], [-4.59, 10.23, 23.52], [2.27, 7.58, 23.51], [-6.87, 12.45, 23.61], [-0.02, 4.91, 23.78], [-6.79, 12.44, 26.82], [0.01, 0.11, 26.79], [0.07, 4.76, 26.98], [2.12, 7.14, 26.82], [-2.29, 8.79, 6.67], [0.01, 6.15, 6.83], [0.0, 1.19, 7.08], [-2.3, 3.46, 6.99], [-0.0, 1.32, 10.21], [-2.3, 8.4, 10.22], [-2.3, 3.59, 10.23], [-4.6, 5.81, 10.36], [-2.3, 3.62, 13.48], [0.0, 0.98, 13.62], [0.0, 5.83, 13.62], [-2.3, 8.04, 13.77], [0.0, 5.8, 16.82], [-2.3, 3.16, 16.96], [-2.3, 8.01, 16.96], [0.0, 10.22, 17.1], [-2.3, 7.98, 20.15], [0.0, 5.34, 20.29], [0.0, 0.49, 20.29], [-2.3, 2.7, 20.43], [0.0, 0.55, 23.45], [-2.31, 7.57, 23.73], [-2.32, 2.76, 23.59], [-4.62, 4.95, 23.93], [-2.35, 2.69, 26.78], [0.09, 9.92, 26.79], [-0.22, 14.56, 27.22], [-2.22, 6.94, 27.47], [0.07, 7.69, 39.37], [-1.18, 9.93, 38.32], [-3.51, 18.26, 39.06], [3.45, 9.48, 38.59], [-1.49, 13.75, 38.45], [2.37, 7.21, 38.67], [-5.3, 6.61, 38.74], [1.16, 10.42, 38.9], [-3.01, 16.18, 37.86], [-5.54, 15.17, 37.41], [-1.69, 7.4, 37.28], [1.14, 8.62, 36.96], [-4.34, 6.98, 36.36], [-2.76, 14.17, 36.36], [-7.12, 8.19, 35.79], [-1.29, 9.48, 35.84], [-4.76, 16.88, 35.84], [3.69, 9.48, 35.78], [0.78, 6.87, 35.22], [0.81, 10.64, 35.15], [-1.6, 15.48, 34.67], [-0.43, 13.03, 34.33], [-5.58, 15.18, 34.29], [2.44, 7.93, 33.73], [-4.54, 6.93, 33.24], [-6.86, 7.99, 32.89], [-0.31, 7.3, 33.0], [-3.42, 15.27, 33.01], [0.73, 9.67, 32.89], [-4.77, 18.77, 32.86], [-1.72, 9.8, 31.98], [-2.05, 13.66, 31.64], [2.06, 6.21, 31.44], [-4.51, 16.83, 31.42], [0.69, 10.15, 30.41], [-1.42, 7.62, 30.83], [-3.56, 6.66, 30.12], [2.11, 8.24, 30.11], [-1.17, 15.25, 29.99], [-6.61, 7.81, 29.99], [-4.81, 15.09, 29.76], [4.29, 9.19, 29.77], [-1.91, 9.16, 28.98], [0.28, 7.36, 28.78], [-2.23, 2.84, 39.37], [-3.48, 5.08, 38.32], [-5.81, 13.41, 39.06], [1.16, 4.63, 38.59], [-3.79, 8.9, 38.45], [0.07, 2.36, 38.67], [-3.0, 11.45, 38.74], [-1.14, 5.57, 38.9], [-5.31, 11.33, 37.86], [-7.84, 10.32, 37.41], [0.61, 12.25, 37.28], [-1.15, 3.77, 36.96], [-2.04, 11.83, 36.36], [-5.05, 9.33, 36.36], [-4.82, 13.04, 35.79], [-3.59, 4.64, 35.84], [-7.06, 12.03, 35.84], [1.39, 4.63, 35.78], [-1.52, 2.03, 35.22], [-1.49, 5.8, 35.15], [-3.89, 10.64, 34.67], [-2.72, 8.18, 34.33], [-7.88, 10.34, 34.29], [0.16, 3.12, 33.8], [-2.26, 11.83, 33.25], [-4.6, 12.85, 32.95], [1.92, 12.05, 32.81], [-5.76, 10.42, 32.94], [-1.58, 4.71, 32.87], [-7.01, 13.87, 32.75], [-4.04, 4.81, 32.09], [-4.42, 8.74, 31.63], [-0.27, 1.45, 31.65], [-6.83, 11.91, 31.24], [-0.47, 5.38, 30.72], [0.84, 12.64, 30.48], [-1.4, 11.84, 29.74], [0.14, 3.2, 29.97], [-3.57, 10.51, 30.18], [-4.26, 12.79, 30.19], [-7.24, 10.09, 29.62], [-6.95, 13.98, 29.28], [-2.42, 4.56, 28.87], [2.82, 11.49, 29.29]], "largest_force_eV_per_A": 0.022}, "notes_on_the_results": {"warnings": ["The joined cell has rearranged, moving an atom of Pd in Pd₇Se₄ by 1.7 Å, and another search could end elsewhere.", "Alone, the slab of Pd₇Se₄ has rearranged, moving an atom of Pd by 2.7 Å. Its bare levels are that slab's, and the work is measured against it."]}, "run_times": ["structure search with the learned potential PET-MAD and D3 (172 atoms): 419 s on 16 vCPUs (Intel Xeon).", "r²SCAN+rVV10 potentials and edges of a bulk crystal in our DFT code (4 atoms): 5 s on 16 vCPUs (AMD EPYC).", "HSE06 band edges of a bulk crystal in our DFT code (4 atoms): 37 s on 16 vCPUs (AMD EPYC).", "r²SCAN+rVV10 relaxation of a slab in our DFT code, 7 runs (84 to 172 atoms): 291 to 1,096 s each on 16 vCPUs (Intel Xeon).", "r²SCAN+rVV10 single point of a slab in our DFT code, 3 runs (172 atoms): 509 to 741 s each on 60 vCPUs (Intel Xeon).", "r²SCAN+rVV10 single point of a slab in our DFT code, 4 runs (84 to 88 atoms): 200 to 399 s each on 16 vCPUs (Intel Xeon)."]}